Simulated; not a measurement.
{"property": "local vibrational modes of a defect", "host": "SiGe, ordered as zinc blende (the real alloy is random)", "formula": "SiGe", "defect": "B on a site of Si paired with an interstitial O", "symbol": "B_Si–O_i", "charge": "-1", "space_group_of_the_host": "F-43m", "series": ["Local modes of an interstitial O paired with another defect, in SiGe, ordered as zinc blende (the real alloy is random)", "Local modes of B_Si–O_i in SiGe, ordered as zinc blende (the real alloy is random), by charge", "Local modes of B_Si–O_i(-1) across hosts"], "method": "Every value is calculated by DFT, and not measured, in the plane-wave PAW program VASP 6.6.1, and is in the meta-GGA r²SCAN unless it's under another method's name. The cell has 64 sites, on the lattice of r²SCAN in our DFT code, with a shifted 2×2×2 k-mesh, a cutoff of 500 eV and the PAW files B_GW, Ge_d, O_GW_new and Si. Its charge has a uniform background, and its forces no correction for that. Each run began with a rough one in PBEsol, from neutral atoms, whose mismatch in charge can set off a BRMIX warning there. The form and spin that it starts from were the lowest at this charge in HSE06, in a search of many sites, shapes and spins in our DFT code, on an earlier build, in which this charge is stable for some Fermi levels. That leaves out states whose carrier spreads into the host's bands. Such a search misses a lower form in about 4% of cases. r²SCAN relaxed that start, and moved each light atom (O#2 and B#1) by ±0.02 Å along three axes. The other force constants began as the perfect supercell's in r²SCAN, with guessed springs for new bonds. Those that a local mode needs were then calculated, by further moves along it, until at least 95% of it lay along calculated moves. That analysis is by our own code. To compare methods, r²SCAN, the screened hybrid HSE06 and the GGAs PBEsol and RPBE were each set to relax the defect in a cell of 64 sites with one k-point, and to move it there along the highest of those modes, up to three (only the highest of a degenerate set), allowing for a small change in their shape. All keep that one lattice. Each method's own would change its values. There is no dispersion term, spin–orbit coupling, temperature or zero-point expansion of the lattice.", "lab_check": "For modes of heavier atoms, r²SCAN passed a check against 45 measured lines in semiconductors, with none in an oxide. It found no mode for one. Its harmonic values of the rest were 2.0% off on average and 9% at worst, and its changes between defects in one host were 8% off, with the right sign in 269 of the 270 that were over 3%. HSE06 was about 2% off, and PBEsol and RPBE 3 to 4% too low. Over both H and heavier atoms, 45 isotope shifts were 4.6% off. Most of the measured lines were read in abstracts, reviews and tables, and no mode in a gap of the host's bands was among them.", "known_error": "No larger cell was tried in this host. In silicon, a cell of this size with this k-mesh mostly gave wavenumbers up to 3% lower than one of 216 sites, and another structure for H beside Pt or Ag. Harder PAW files at 950 eV changed 115 defects' modes by 0.5% on average and 7% at most. Moving every atom changed three defects' by at most 0.2%. A mode near a band's edge can count as local in one cell and not in another, and one can be missed if it's weakly localised, above all in a gap, or if it lies mostly on a displaced neighbour. Under 1,000 cm⁻¹ HSE06's values, which come from its forces, are now and then rough. ", "definitions": "A local mode here lies outside the perfect crystal's phonon bands (over 1% above their top, or in a gap and 2.5% clear of them), and has at least 30% of its kinetic energy on the light atoms and their neighbours. The defect's other atoms may have modes of their own, which are given apart, and only where they were calculated and lie over 2% above the bands. The point group is that of the atoms within about 3 Å of the defect, to 0.05 Å. Modes that it makes degenerate are given as one, at their mean, since the cell's shape and its k-points can split them, and can lower the point group too. Wavenumbers are harmonic unless they're called anharmonic, and are for each element's commonest isotope. Whether a mode shows in infrared absorption or Raman scattering isn't calculated. A light atom's force constants and own wavenumbers are with every other atom held, along its three principal axes, and aren't lines of a spectrum. Its quartiles are those of the wavenumbers among which its kinetic energy along that axis is shared once all atoms move. Inside the host's bands these are rough, since they rest mostly on the perfect crystal's force constants, and are no sharp lines. A small v is a vacancy.", "notes": ["The perfect host's force constants were calculated with the PAW file Ge_d_GW in place of Ge_d.", "In the search r²SCAN preferred a somewhat different structure, so in r²SCAN this one may be metastable.", "HSE06 has no value for a mode that may mix strongly with others in that method, or that it found unstable.", "PBEsol has no value for a mode that may mix strongly with others in that method, or that it found unstable."], "structure_in_r²SCAN": {"shape": "One B lies on a 4-fold site of Si, with 4 Ge at 2.10 to 2.15 Å. One O lies between the sites, with 1 Si at 1.60 Å and 1 Ge at 1.81 Å. Those two atoms are 3.38 Å apart. Of the host's other atoms, these have drawn apart: Ge–Si from 2.40 to 3.27 Å.", "point_group": "C1, but within 0.15 Å of Cs", "atoms_Å": {"B#1": "0.000 0.000 0.000", "O#2": "-1.032 2.252 2.293", "Si#3": "0.158 3.027 3.034", "Ge#4": "-1.496 1.037 1.039", "Ge#5": "-1.253 -1.231 -1.230", "Ge#6": "1.241 -1.204 1.285", "Ge#7": "1.241 1.284 -1.205", "Ge#8": "-1.319 4.342 4.342"}, "largest_force_left_eV/Å": 0.005}, "electrons_in_r²SCAN": {"net_spin_μB": 0, "least_gap_within_one_spin_at_the_k_point_eV": 1.28, "energies_of_other_net_spins_above_it_unrelaxed_with_64_sites_and_one_k_point_eV": {"2 μB": 1.34}}, "top_of_the_host's_phonon_bands_in_r²SCAN": "416 cm⁻¹, from the force constants of a perfect cell of 216 sites.", "local_modes": [{"r²SCAN_wavenumber_cm⁻¹": 1032, "degeneracy": 1, "lies": "148% above the host's phonon bands", "motion": "It mainly stretches Si#3–O#2.", "shares_of_its_kinetic_energy": {"O#2": 0.77, "Si#3": 0.22}, "moves_for_a_longest_of_1": {"O#2": "-0.62 -0.56 -0.55", "Si#3": "0.30 0.20 0.19"}, "changes_of_bonds_with_those_moves": {"O#2–Si#3": 1.39, "O#2–Ge#4": -0.97}, "direction_of_O#2's_move": "3° from a ⟨111⟩ direction", "isotopes_in_r²SCAN": [{"change": "¹⁸O in place of ¹⁶O at O#2", "wavenumber_cm⁻¹": 987, "shift_cm⁻¹": -44.9}, {"change": "³⁰Si in place of ²⁸Si at Si#3", "wavenumber_cm⁻¹": 1025, "shift_cm⁻¹": -7.6}], "by_method_with_64_sites_and_one_k_point_cm⁻¹": {"r²SCAN": 1032, "HSE06": 1052, "PBEsol": 974, "RPBE": 966}, "methods'_range_as_%_of_their_mean": 8.5}, {"r²SCAN_wavenumber_cm⁻¹": 596, "degeneracy": 1, "lies": "43% above the host's phonon bands", "motion": "It mainly stretches Ge#4–B#1.", "shares_of_its_kinetic_energy": {"B#1": 0.91, "Ge#4": 0.06}, "moves_for_a_longest_of_1": {"B#1": "0.90 -0.30 -0.30", "Ge#4": "-0.07 0.05 0.05"}, "changes_of_bonds_with_those_moves": {"B#1–Ge#4": 1.04, "B#1–Ge#5": 0.2, "B#1–Ge#7": -0.54, "B#1–Ge#6": -0.54}, "direction_of_B#1's_move": "25° from a ⟨100⟩ direction", "isotopes_in_r²SCAN": [{"change": "¹⁰B in place of ¹¹B at B#1", "wavenumber_cm⁻¹": 622, "shift_cm⁻¹": 26.5}], "by_method_with_64_sites_and_one_k_point_cm⁻¹": {"r²SCAN": 604, "HSE06": 616, "PBEsol": 597, "RPBE": 605}, "methods'_range_as_%_of_their_mean": 3.1}, {"r²SCAN_wavenumber_cm⁻¹": 542, "degeneracy": 1, "lies": "30% above the host's phonon bands", "motion": "It mainly stretches Ge#5–B#1.", "shares_of_its_kinetic_energy": {"B#1": 0.92, "Ge#5": 0.04}, "moves_for_a_longest_of_1": {"B#1": "0.42 0.55 0.72", "O#2": "0.05 -0.02 -0.02", "Ge#5": "-0.04 -0.05 -0.05"}, "changes_of_bonds_with_those_moves": {"B#1–Ge#4": -0.35, "B#1–Ge#5": 1.06, "B#1–Ge#7": -0.18, "B#1–Ge#6": -0.4}, "direction_of_B#1's_move": "12° from a ⟨111⟩ direction", "isotopes_in_r²SCAN": [{"change": "¹⁰B in place of ¹¹B at B#1", "wavenumber_cm⁻¹": 567, "shift_cm⁻¹": 24.4}], "note": "In a cell of 64 sites with one k-point it changed its shape, or by over 6%, so its value is less sure, and the methods aren't compared on it."}, {"r²SCAN_wavenumber_cm⁻¹": 540, "degeneracy": 1, "lies": "30% above the host's phonon bands", "shares_of_its_kinetic_energy": {"B#1": 0.92, "Ge#7": 0.03, "Ge#6": 0.03}, "moves_for_a_longest_of_1": {"B#1": "-0.05 -0.78 0.62", "Ge#6": "-0.03 0.04 -0.04", "Ge#7": "0.03 0.05 -0.04"}, "changes_of_bonds_with_those_moves": {"B#1–Ge#5": -0.13, "B#1–Ge#7": 0.91, "B#1–Ge#6": -0.84}, "direction_of_B#1's_move": "7° from a ⟨110⟩ direction", "isotopes_in_r²SCAN": [{"change": "¹⁰B in place of ¹¹B at B#1", "wavenumber_cm⁻¹": 565, "shift_cm⁻¹": 24.3}]}, {"r²SCAN_wavenumber_cm⁻¹": 480, "degeneracy": 1, "lies": "15% above the host's phonon bands", "motion": "It mainly stretches Ge#4–O#2.", "shares_of_its_kinetic_energy": {"Si#3": 0.49, "O#2": 0.26, "Ge#4": 0.18}, "moves_for_a_longest_of_1": {"B#1": "0.22 -0.07 -0.08", "O#2": "-0.22 0.64 0.70", "Si#3": "0.87 0.36 0.33", "Ge#4": "-0.11 -0.25 -0.26"}, "changes_of_bonds_with_those_moves": {"O#2–Si#3": 0.51, "O#2–Ge#4": 1.23, "B#1–Ge#7": -0.14, "B#1–Ge#6": -0.14}, "direction_of_O#2's_move": "13° from a ⟨110⟩ direction", "isotopes_in_r²SCAN": [{"change": "¹⁸O in place of ¹⁶O at O#2", "wavenumber_cm⁻¹": 473, "shift_cm⁻¹": -7.3}, {"change": "³⁰Si in place of ²⁸Si at Si#3", "wavenumber_cm⁻¹": 472, "shift_cm⁻¹": -8.0}]}, {"r²SCAN_wavenumber_cm⁻¹": 424, "degeneracy": 1, "lies": "2% above the host's phonon bands", "motion": "It's mostly a motion of other atoms, with under a tenth of its kinetic energy on O#2 and B#1.", "shares_of_its_kinetic_energy": {"Si#3": 0.6, "Ge#8": 0.1}, "moves_for_a_longest_of_1": {"B#1": "0.04 -0.03 -0.03", "O#2": "0.05 0.03 0.03", "Si#3": "-0.57 0.58 0.58", "Ge#4": "-0.01 -0.05 -0.05", "Ge#8": "0.13 -0.16 -0.16"}, "changes_of_bonds_with_those_moves": {"O#2–Ge#4": 0.13}, "isotopes_in_r²SCAN": [{"change": "³⁰Si in place of ²⁸Si at Si#3", "no_value": "It then mixes with other modes, or no longer counts as local."}]}], "light_atoms_in_r²SCAN": [{"atom": "O#2", "neighbours_Å": {"Si#3": 1.601, "Ge#4": 1.806}, "angle_between_them_°": 147, "principal_axes": [{"axis": "-0.59 -0.57 -0.57", "force_constant_eV/Å²": 49.8, "own_wavenumber_cm⁻¹": 920, "quartiles_cm⁻¹": [1030, 1030, 1030]}, {"axis": "-0.80 0.37 0.46", "force_constant_eV/Å²": 4.13, "own_wavenumber_cm⁻¹": 265, "quartiles_cm⁻¹": [160, 230, 240]}, {"axis": "0.05 -0.73 0.68", "force_constant_eV/Å²": 0.94, "own_wavenumber_cm⁻¹": 126, "quartiles_cm⁻¹": [20, 140, 160]}]}, {"atom": "B#1", "neighbours_Å": {"Ge#4": 2.096, "Ge#5": 2.144, "Ge#7": 2.154, "Ge#6": 2.154}, "principal_axes": [{"axis": "-0.90 0.31 0.30", "force_constant_eV/Å²": 13.4, "own_wavenumber_cm⁻¹": 574, "quartiles_cm⁻¹": [600, 600, 600]}, {"axis": "0.42 0.52 0.74", "force_constant_eV/Å²": 11.1, "own_wavenumber_cm⁻¹": 525, "quartiles_cm⁻¹": [540, 540, 540]}, {"axis": "-0.07 -0.80 0.60", "force_constant_eV/Å²": 11.1, "own_wavenumber_cm⁻¹": 523, "quartiles_cm⁻¹": [540, 540, 540]}]}], "bonds_by_method_with_64_sites_and_one_k_point_Å": {"O#2–Si#3": {"r²SCAN": 1.601, "HSE06": 1.597, "PBEsol": 1.619, "RPBE": 1.623}, "mean from B#1 to Ge#4, Ge#5, Ge#7 and Ge#6": {"r²SCAN": 2.138, "HSE06": 2.133, "PBEsol": 2.127, "RPBE": 2.13}}, "host_crystal": {"primitive_cell_Å": ["2.7734 -2.7734 0.0000", "-2.7734 0.0000 -2.7734", "2.7734 2.7734 0.0000"], "supercell_matrices": {"64 sites": [[2, 4, 2], [2, 0, 2], [2, 0, -2]]}}, "run_times": ["r²SCAN relaxation, force constants and local modes, in VASP, in the small cell, on a 2×2×2 k-mesh (65 atoms): 9,602 s on 32 vCPUs (AMD EPYC).", "r²SCAN relaxation and displacements, in VASP, in the small cell (65 atoms): 1,202 s on 16 vCPUs (Intel Xeon).", "HSE06 relaxation and displacements, in VASP, in the small cell (65 atoms): 1,771 s on 32 vCPUs (Intel Xeon).", "PBEsol relaxation and displacements, in VASP, in the small cell (65 atoms): 509 s on 16 vCPUs (AMD EPYC).", "RPBE relaxation and displacements, in VASP, in the small cell (65 atoms): 476 s on 16 vCPUs (Intel Xeon).", "r²SCAN single point at another spin, in VASP, in the small cell (65 atoms): 195 s on 16 vCPUs (AMD EPYC)."]}